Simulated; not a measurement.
{"series": "Local modes of N_O–Sr_Hf(-1) across hosts", "what_changes": "the host", "about": "These values are gathered from the members' own records, and the series may have further members that aren't given here. A pair of members is compared in the methods that have both. The methods disagree on it if two put it in opposite orders, each by more than any stated margin, and it's otherwise too close to tell if one is within that margin. Signs are counted likewise. A percentage is null where the mean size is within the margin. Agreement between methods doesn't show that they're right.", "quantities": [{"quantity": "the harmonic wavenumber of the highest local vibrational mode of the defect's light atoms and their neighbours, in cm⁻¹", "methods_and_checks": ["Plane-wave PAW DFT in VASP, by finite displacements, in cells of 64 to 224 sites. Each method relaxes the defect itself, on one fixed lattice. A mode counts as local only outside the host's phonon bands, so a defect with none may still vibrate faster than one whose mode lies in a gap between them. Another method's value is for the mode that is highest in r²SCAN, though it may not be that method's own highest. It's r²SCAN's value times their ratio, which may be from a smaller cell or fewer k-points. A small v is a vacancy. For modes of heavier atoms, r²SCAN passed a check against 45 measured lines in semiconductors, with none in an oxide. It found no mode for one. Its harmonic values of the rest were 2.0% off on average and 9% at worst, and its changes between defects in one host were 8% off, with the right sign in 269 of the 270 that were over 3%. HSE06 was about 2% off, and PBEsol and RPBE 3 to 4% too low."], "members": [{"member": "Hf₀.₅Zr₀.₅O₂ in hafnia's polar orthorhombic form, with Hf and Zr in alternate (001) planes", "note": "In r²SCAN it lies 3% above the host's phonon bands, but so near them that the longest longitudinal optical waves, which the cell lacks, may reach it. The light atom with the largest share is N (44%), which is nearest to O at 1.53 Å and Zr at 2.11 Å.", "r²SCAN": 807.0, "HSE06": 864.0, "PBEsol": 819.0, "RPBE": 792.0}, {"member": "monoclinic HfO₂", "note": "In r²SCAN it lies 4% above the host's phonon bands, but so near them that the longest longitudinal optical waves, which the cell lacks, may reach it. The light atom with the largest share is N (66%), which is nearest to O at 1.54 Å and Hf at 2.05 Å.", "r²SCAN": 853.0, "HSE06": 893.0, "PBEsol": 847.0, "RPBE": 820.0}, {"member": "polar orthorhombic HfO₂", "note": "In r²SCAN no such mode was found."}], "agreement": {"margin": 10.0, "all methods": {"on_each_member's_sign": {"agree": 2, "disagree": 0}, "on_each_pair's_order": {"agree": 1, "disagree": 0}}, "HSE06 against r²SCAN": {"on_each_member's_sign": {"agree": 2, "disagree": 0}, "on_each_pair's_order": {"agree": 1, "disagree": 0}, "mean_difference": 48.5, "mean_absolute_difference_as_percent_of_the_mean_size": 5.8, "mean_absolute_difference_in_changes_between_members_as_percent_of_their_mean_size": 37.0}, "PBEsol against r²SCAN": {"on_each_member's_sign": {"agree": 2, "disagree": 0}, "on_each_pair's_order": {"agree": 1, "disagree": 0}, "mean_difference": 3.0, "mean_absolute_difference_as_percent_of_the_mean_size": 1.1, "mean_absolute_difference_in_changes_between_members_as_percent_of_their_mean_size": 39.1}, "RPBE against r²SCAN": {"on_each_member's_sign": {"agree": 2, "disagree": 0}, "on_each_pair's_order": {"agree": 1, "disagree": 0}, "mean_difference": -24.0, "mean_absolute_difference_as_percent_of_the_mean_size": 2.9, "mean_absolute_difference_in_changes_between_members_as_percent_of_their_mean_size": 39.1}}}]}